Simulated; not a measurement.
{"material": "amorphous Si₄₀La₃₃Sc₂₇ oxynitride with 22% N", "family": "silicate, aluminate and oxynitride glasses", "design": {"Al": 0, "Mg": 0, "Sr": 0, "La": 33, "Y": 0, "Sc": 27, "Ta": 0, "Ti": 0, "nitrogen": 22}, "nominal_atomic_percent": {"Si": 15.8, "La": 13.04, "Sc": 10.66, "O": 47.19, "N": 13.31}, "method": "One small cell of this glass, which a learned potential quenched from the melt. r²SCAN in the DFT code relaxed the atoms without spin, in a cell whose volume the potential had set, and HSE06 was run on the result. A gap lies between a cell's highest filled and lowest empty levels at Γ, so tail and defect states count. The formation energy is from the elements' crystals and O₂ and N₂ molecules, with no correction. The quench is many orders of magnitude faster than any real melt's, and the glass has no hydrogen or pores, so a deposited film may be denser or lighter. This composition may crystallise, unmix or lose nitrogen when it is really melted.", "check_against_measurements": "None of these values has been checked against measurements.", "atoms_in_the_cell": {"La": 11, "N": 11, "O": 38, "Sc": 8, "Si": 13}, "shows_crystalline_order": false, "formation_energy_ev_per_atom": -2.944, "r2scan_gap_ev": 3.289, "hse06_gap_ev": 4.348, "relaxation": {"converged": true, "steps": 7, "energy_change_ev": -0.15, "largest_force_left_ev_per_angstrom": 0.051}, "structure_from_the_learned_potential": {"cubic_cell_side_angstrom": 10.399, "positions_angstrom": {"La": [[5.506, 0.533, 8.855], [10.279, 5.863, 9.866], [7.267, 3.147, 0.823], [6.084, 3.712, 6.604], [3.994, 4.858, 0.26], [8.02, 9.187, 0.551], [2.855, 9.343, 4.176], [0.107, 3.08, 2.149], [9.05, 2.127, 8.208], [1.981, 0.344, 0.33], [4.727, 7.721, 7.118]], "N": [[3.54, 2.914, 7.226], [9.652, 7.571, 1.727], [2.097, 1.278, 5.407], [10.026, 2.1, 4.433], [4.386, 0.157, 6.548], [3.8, 7.096, 0.911], [1.836, 3.867, 4.259], [4.164, 10.045, 0.855], [2.514, 6.612, 3.59], [8.626, 4.793, 8.328], [7.604, 1.614, 5.566]], "O": [[7.699, 9.576, 4.016], [1.418, 1.538, 8.558], [2.133, 1.976, 2.09], [8.505, 7.167, 5.977], [7.735, 6.346, 3.295], [10.285, 5.504, 3.431], [4.932, 0.159, 3.363], [5.105, 8.523, 9.292], [0.981, 5.92, 5.765], [2.113, 4.18, 9.02], [6.707, 2.461, 8.513], [2.626, 6.607, 8.007], [8.252, 4.176, 5.394], [9.003, 5.019, 1.281], [6.148, 5.885, 7.64], [8.057, 2.932, 2.997], [4.425, 4.832, 3.062], [0.348, 9.315, 3.85], [4.926, 2.327, 1.823], [1.667, 5.638, 1.164], [0.6, 3.419, 6.636], [9.878, 10.115, 6.749], [7.903, 10.152, 8.807], [3.975, 5.432, 5.702], [4.689, 2.344, 4.977], [10.23, 10.154, 1.374], [6.63, 0.721, 1.023], [6.645, 8.938, 6.395], [1.734, 9.126, 8.748], [7.97, 7.235, 9.18], [2.062, 8.558, 6.324], [0.042, 7.295, 7.917], [5.015, 7.366, 4.431], [1.763, 8.475, 1.897], [6.176, 8.285, 1.337], [6.348, 5.118, 10.091], [3.626, 2.108, 9.799], [9.384, 2.489, 0.066]], "Sc": [[7.159, 7.736, 4.561], [1.409, 0.04, 7.117], [9.408, 5.493, 6.452], [9.283, 0.104, 4.839], [3.598, 2.897, 3.295], [8.452, 8.602, 7.498], [2.358, 4.795, 6.902], [6.144, 0.25, 5.115]], "Si": [[9.078, 6.163, 2.466], [3.667, 1.634, 6.085], [4.784, 8.438, 0.536], [7.273, 5.755, 8.849], [1.314, 5.494, 4.229], [2.639, 2.663, 8.646], [1.573, 7.825, 7.744], [1.024, 2.664, 5.22], [8.413, 2.748, 4.583], [5.17, 0.669, 1.801], [0.167, 8.853, 2.295], [4.102, 6.01, 4.156], [2.427, 6.925, 1.842]]}}, "structure_relaxed_by_dft": {"cubic_cell_side_angstrom": 10.399, "positions_angstrom": {"La": [[5.5, 0.541, 8.875], [10.28, 5.821, 9.836], [7.28, 3.189, 0.852], [6.099, 3.71, 6.604], [4.015, 4.813, 0.31], [8.03, 9.198, 0.546], [2.854, 9.379, 4.154], [0.119, 3.042, 2.167], [9.032, 2.053, 8.216], [2.0, 0.342, 0.329], [4.707, 7.758, 7.113]], "N": [[3.524, 2.927, 7.241], [9.667, 7.566, 1.721], [2.098, 1.273, 5.442], [10.026, 2.101, 4.439], [4.369, 0.155, 6.581], [3.84, 7.092, 0.945], [1.854, 3.856, 4.263], [4.201, 10.05, 0.827], [2.506, 6.597, 3.582], [8.604, 4.834, 8.348], [7.598, 1.601, 5.546]], "O": [[7.716, 9.57, 4.038], [1.415, 1.506, 8.554], [2.146, 1.904, 2.15], [8.481, 7.183, 5.966], [7.755, 6.33, 3.294], [10.282, 5.472, 3.427], [4.956, 0.167, 3.349], [5.107, 8.5, 9.298], [0.981, 5.904, 5.761], [2.038, 4.168, 9.015], [6.702, 2.483, 8.517], [2.604, 6.591, 7.997], [8.257, 4.168, 5.43], [9.012, 5.025, 1.268], [6.136, 5.916, 7.62], [8.072, 2.953, 3.014], [4.43, 4.819, 3.079], [0.372, 9.319, 3.832], [4.911, 2.35, 1.822], [1.716, 5.617, 1.157], [0.612, 3.415, 6.639], [9.874, 10.149, 6.74], [7.917, 10.203, 8.77], [3.969, 5.447, 5.698], [4.685, 2.327, 4.987], [10.254, 10.158, 1.379], [6.64, 0.749, 1.008], [6.64, 8.948, 6.4], [1.707, 9.097, 8.717], [7.932, 7.285, 9.172], [2.076, 8.558, 6.306], [0.027, 7.272, 7.877], [4.993, 7.378, 4.413], [1.787, 8.473, 1.871], [6.212, 8.291, 1.355], [6.303, 5.154, 10.071], [3.572, 2.153, 9.828], [9.368, 2.474, 0.084]], "Sc": [[7.156, 7.725, 4.533], [1.417, 0.026, 7.122], [9.394, 5.525, 6.458], [9.297, 0.101, 4.822], [3.602, 2.874, 3.323], [8.4, 8.618, 7.493], [2.366, 4.783, 6.879], [6.154, 0.249, 5.116]], "Si": [[9.09, 6.16, 2.459], [3.67, 1.633, 6.108], [4.824, 8.429, 0.549], [7.249, 5.797, 8.848], [1.307, 5.482, 4.226], [2.602, 2.668, 8.649], [1.558, 7.799, 7.704], [1.029, 2.653, 5.23], [8.419, 2.757, 4.597], [5.18, 0.693, 1.788], [0.188, 8.846, 2.277], [4.087, 6.015, 4.151], [2.447, 6.919, 1.835]]}}, "run_times": ["a learned potential's quench at 7 K/ps in LAMMPS, 4 melts to a run, 4 runs (400 atoms): 3,316 to 3,660 s each on 4 vCPUs (AMD EPYC).", "a learned potential's quench of 6 small cells in LAMMPS (81 atoms): 197 s on 4 vCPUs (AMD EPYC).", "r²SCAN relaxation, 6 runs (76 to 81 atoms): 55 to 160 s each on 16 vCPUs (Intel Xeon).", "r²SCAN single point, 6 runs (76 to 81 atoms): 11 to 17 s each on 16 vCPUs (Intel Xeon).", "HSE06 single point, 6 runs (76 to 81 atoms): 14 to 54 s each on 16 vCPUs (AMD EPYC, Intel Xeon)."]}